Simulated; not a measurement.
{"formula": "Fr2BrCl7", "space_group": "I4/mmm", "property": "orbital make-up of the electronic states", "method": {"name": "r²SCAN+rVV10, with Löwdin's projections of the states", "program": "our DFT code", "known_error": "In our tests on 61 crystals, our DFT code and VASP agreed within 0.05 eV on a centre and 1 point on a share nine times in ten, but another choice of orbitals often changes a share by 10 to 60% of itself, and typically moves a centre by 0.1 eV, or by 0.3 for an early metal's d and 0.7 for a metal's p."}, "notes": ["Our DFT code projects the states on free atoms' orbitals, made orthogonal by Löwdin's method, and our own script averages over energy, so counts and shares are approximate.", "A shell's centre is the mean energy of the middle 80% of its filled states, over all its element's atoms, and its marks are the means around their 10% and 90% points. Its count includes its share of the bonds, so a formally empty shell has one too.", "Energies are from the valence-band top, and states are counted down to −17 eV. A shell may have gaps between its marks, so its centre is a mean and needn't be a level. Weight in a distant band can pull a mark far out, and the centre too.", "The shares of the highest filled and the lowest empty state are means over any states that are degenerate with them. Those within 0.3 eV can differ, since a flatter band nearby can outweigh that state.", "The rest of the states lies in shells that aren't named, such as most elements' outer s, or in no orbital, as between the atoms. Most metals' empty p shells aren't projected on, so their neighbours' counts and shares take in part of that weight.", "These states are calculated without spin–orbit coupling, which would split Br 4p.", "The remaining notes are on the crystal's structure and ground state.", "Nearly all the compounds of Fr from which the hull is built are copies of like elements' compounds, so a missing competing phase is likelier than usual.", "DFT overbinds the Cl₃⁻ ion. In our test of the free ion, Cl⁻ and Cl₂ bind by 1.07 eV in CCSD(T), but by 1.50 in r²SCAN and 1.29 in HSE06. So a crystal that holds it can seem more stable than it is, by about that difference for each ion. In our tests on three salts of Br₃⁻ and I₃⁻, which are measured from the solid halogens, r²SCAN and HSE06 differed by under 0.1 eV, against 0.6 to 0.7 for those of F₃⁻.", "The gap of a halide in r²SCAN+rVV10 is typically 25 to 35% too narrow, by our tests."], "structure": {"cell": {"a": 7.676, "c": 10.927}, "sites": [["Fr", "4d", 0, 0.5, 0.25], ["Br", "2a", 0, 0, 0], ["Cl", "2b", 0, 0, 0.5], ["Cl", "4e", 0, 0, 0.2908], ["Cl", "8h", 0.2208, 0.2208, 0]], "relaxed_in": "r²SCAN+rVV10", "starting_structure": "a guess, made by putting other elements into another crystal's structure, with its cell estimated from like compounds, by learned potentials and a fit to DFT's volumes"}, "values": {"filled_shells": {"Br 4p": {"electrons_per_atom": 4.3, "centre_eV": null, "lower_mark_eV": null, "upper_mark_eV": -0.6}, "Cl 3p": {"electrons_per_atom": 5.3, "centre_eV": -1.79, "lower_mark_eV": -4.7, "upper_mark_eV": -0.5}}, "shares_within_0.3_eV_of_the_valence_band_top_percent": {"Cl 3p": 89, "Br 4p": 8, "the rest": 3}, "shares_within_0.3_eV_of_the_conduction_band_bottom_percent": {"Cl 3p": 55, "Br 4p": 41, "the rest": 5}, "shares_of_the_highest_filled_state_percent": {"Cl 3p": 96, "the rest": 4}, "shares_of_the_lowest_empty_state_percent": {"Cl 3p": 52, "Br 4p": 42, "the rest": 6}}, "ground_state": {"method": "r²SCAN+rVV10", "program": "our DFT code", "energy_above_hull_meV_per_atom": 40, "magnetic_order": "none"}, "notes_on_the_results": {"notes": ["Part of Br 4p lies far down, among the s bands, which pull its lower mark down to −9.0 eV, and can pull its centre too, which comes out at −4.47 eV, so neither is given as a value."]}, "run_times": {"this_property": ["Our DFT code, r²SCAN+rVV10 single point with density of states (10 atoms, 5×5×5 k-mesh, 10×10×10 k-mesh for the density of states): 10 s on 16 vCPUs (AMD EPYC)."]}}